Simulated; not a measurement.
{"material": "Immm RbO(011) on I4/mmm Li₂CN₂(100)", "family": "junctions of semiconductors and insulators", "design": {"substrate": "Li2CN2", "film": "RbO", "fit": 1}, "method": "One abrupt interface between two stoichiometric slabs in vacuum, at 0 K, with the film strained to the substrate. Indices are on the axes of each space group's standard setting. Each crystal was relaxed beforehand in r²SCAN+rVV10 in VASP. The learned potential PET-MAD ranked its faces and endings, and with D3 chose the arrangement, and but for magnetic metals and some other magnets set the film's thinning and inner displacements and each slab's far face, which DFT holds as they are. r²SCAN+rVV10 in our DFT code (PAW, 480 eV, dipole correction) relaxed up to 6 Å on each side of the interface, and the same atoms of each slab alone, for up to three pairs of endings. The values are those of the pair with the highest work of separation less the cost of its two cuts, which is the potential's less what the bare slabs gain in DFT. Band edges are those of the unstrained bulk crystals in HSE06, plus any spin–orbit shift from r²SCAN in VASP, lined up by the atoms' potentials in each slab's middle, and followed to the interface along any field there.", "check_against_measurements": {"summary": "The valence offsets were compared with published measurements on 103 pairs, whatever face was measured, and the conduction offsets on 40, many of them derived from measured gaps. They were 0.91 and 0.93 eV off (root mean square). Half of the valence offsets were within 0.38 eV, but 19 missed by over 1 eV, and the worst by 3.9 eV. Sorted afterwards, those with a face that is said to be made neutral by a partly filled plane, or with a warning of a field, did no better than predicting no change, and those with a gap of over 6 eV were about 1.2 eV off. The work and the dipole are unchecked. About a fifth of the library was added after this comparison: most of its magnets, ordered alloys and semimetals, every crystal of over 24 atoms, and those with Pr, Nd or a noble gas.", "properties": {"valence offset": {"bar": "missed, with a mean error in a change of 0.92 eV, against a bar of 0.35 and 1.76 for predicting no change", "least_change_taken_as_resolved": "0.95 eV"}, "conduction offset": {"bar": "missed, with a mean error in a change of 0.70 eV, against a bar of 0.35 and 1.42 for predicting no change", "least_change_taken_as_resolved": "0.95 eV"}}}, "known_limit": "Our DFT code often warns that a k-mesh, which is shifted off Γ, lacks the crystal's symmetry. For 107 bulk crystals with that warning, the HSE06 gaps were within 0.1 eV of VASP's. Its effect on the slabs is untested.", "warnings": ["Nothing tests how far the two crystals would react in time, or whether this interface could be grown. Other faces, endings or oxygen contents can give very different values."], "substrate": {"formula": "Li2CN2", "space_group": "I4/mmm", "lattice_lengths_A": [3.635, 3.635, 8.727], "face": "(100)", "cells_in_the_ending": 1, "outer_planes_before_relaxing": "Li₂CN₂, Li₂CN₂ at 1.8 Å", "on_the_relaxed_bare_face": "each element's outermost atom lies at a depth of 0.0 Å for C, 0.0 Å for N and 0.0 Å for Li", "hse06_gap_eV": 4.92, "r2scan_rvv10_gap_without_spin_orbit_coupling_eV": 3.94, "spin_orbit_coupling_included": false, "bare_ionisation_energy_eV": 5.6, "bare_electron_affinity_eV": 0.68}, "film": {"formula": "RbO", "space_group": "Immm", "lattice_lengths_A": [4.14, 5.951, 7.025], "face": "(011)", "cells_in_the_ending": 1, "outer_planes_before_relaxing": "Rb, O at 0.5 Å, O at 1.7 Å, Rb at 2.2 Å", "on_the_relaxed_bare_face": "each element's outermost atom lies at a depth of 0.0 Å for Rb and 0.6 Å for O", "note": "The lattice lengths are the unstrained crystal's, and the bare levels the strained film's.", "hse06_gap_eV": 3.5, "r2scan_rvv10_gap_without_spin_orbit_coupling_eV": 2.21, "spin_orbit_coupling_included": true, "bare_ionisation_energy_eV": 2.63, "bare_electron_affinity_eV": -0.87}, "fit": "5 cells of RbO(011) on 3 of Li₂CN₂(100), with [01-1] along [011], in 95.2 Å² and 230 atoms; the film is strained by +3.7% and −3.7% in the plane and −0.1% along its normal", "values": {"valence_offset_eV": 2.23, "conduction_offset_eV": 0.81, "work_of_separation_J_per_m2": 0.19, "shortest_distance_across_A": 3.07, "interface_dipole_eV": -0.74, "alignment": "staggered (type II), with the lower conduction edge in Li₂CN₂ and the higher valence edge in RbO"}, "standard_errors": {}, "definitions": {"valence_offset_eV": "The film's valence edge less the substrate's.", "conduction_offset_eV": "The film's conduction edge less the substrate's.", "work_of_separation_J_per_m2": "The energy to part the interface into two relaxed slabs, with the film still strained.", "shortest_distance_across_A": "The shortest distance between an atom of the substrate and one of the film.", "interface_dipole_eV": "How far joining raises the film's levels against the substrate's, from where a common vacuum level puts them."}, "search": ["the learned potential PET-MAD, with D3's dispersion, relaxed 32 placings, and has a work of separation of 0.34 J/m² for this one", "Li₂CN₂ ends, before relaxing and in one cell of its face, in Li₂CN₂, Li₂CN₂ at 1.8 Å", "RbO ends, before relaxing and in one cell of its face, in Rb, O at 0.5 Å, O at 1.7 Å, Rb at 2.2 Å"], "other_endings": [], "bonding": "shortest distance across 3.07 Å (Rb–N, the film's atom first); contacts within 1.17 times their covalent radii and 0.7 Å of both atoms' shortest: Rb–N 4.2 per nm² at 3.07–3.26 Å, Rb–C 2.1 per nm² at 3.11–3.19 Å, Rb–Li 8.4 per nm² at 3.31–3.96 Å", "structure": {"cell_A": [[3.635, 8.727, 0.0], [-10.906, 0.0, 0.0], [0.0, 0.0, 50.4]], "symbols": "Li Li C N N Li Li C N N Li Li C N N Li Li C N N Li Li C N N Li Li C N N Li Li C N N Li Li C N N Li Li C N N Li Li C N N Li Li C N N Li Li C N N Li Li C N N Li Li C N N Li Li C N N Li Li C N N Li Li C N N Li Li C N N Li Li C N N Li Li C N N Li Li C N N Li Li C N N Li Li C N N Li Li C N N Li Li C N N Li Li C N N Li Li C N N Li Li C N N Li Li C N N Li Li C N N Rb O O Rb Rb O O Rb Rb O O Rb Rb O O Rb Rb O O Rb Rb O O Rb Rb O O Rb Rb O O Rb Rb O O Rb Rb O O Rb Rb O O Rb Rb O O Rb Rb O O Rb Rb O O Rb Rb O O Rb Rb O O Rb Rb O O Rb Rb O O Rb Rb O O Rb Rb O O Rb", "substrate_atoms": 150, "positions_from_the_learned_potential_A": [[-7.27, 2.38, 7.64], [-7.27, 6.35, 7.63], [-5.45, 4.36, 7.62], [-5.45, 3.13, 7.63], [-5.45, 5.58, 7.63], [-5.45, 6.54, 9.4], [-5.45, 2.18, 9.41], [-3.63, 8.72, 9.39], [-7.27, 7.5, 9.38], [-7.27, 1.22, 9.39], [-7.27, 2.19, 11.22], [-7.27, 6.54, 11.22], [-5.45, 4.36, 11.23], [-5.45, 3.14, 11.23], [-5.45, 5.59, 11.23], [-5.45, 6.54, 13.04], [-5.45, 2.18, 13.04], [-7.27, 0.0, 13.04], [-7.27, 7.5, 13.04], [-7.27, 1.23, 13.04], [-7.27, 2.18, 14.86], [-7.27, 6.54, 14.86], [-5.45, 4.36, 14.86], [-5.45, 3.13, 14.86], [-5.45, 5.59, 14.86], [-5.45, 6.54, 16.68], [-5.45, 2.18, 16.68], [-7.27, 0.0, 16.68], [-7.27, 7.5, 16.68], [-7.27, 1.23, 16.68], [-7.27, 2.18, 18.49], [-7.27, 6.54, 18.49], [-5.45, 4.36, 18.49], [-5.45, 3.13, 18.49], [-5.45, 5.59, 18.49], [-5.45, 6.56, 20.29], [-5.45, 2.18, 20.29], [-7.26, 0.0, 20.33], [-7.28, 7.5, 20.32], [-7.27, 1.23, 20.33], [-7.25, 2.21, 22.11], [-7.3, 6.51, 22.08], [-5.45, 4.38, 22.15], [-5.45, 3.16, 22.15], [-5.44, 5.61, 22.15], [-5.47, 6.83, 23.72], [-5.44, 2.05, 23.84], [-7.26, 0.03, 23.98], [-3.65, 7.53, 23.96], [-7.24, 1.26, 24.0], [-3.63, 2.38, 7.64], [-3.63, 6.35, 7.63], [-1.81, 4.36, 7.62], [-1.81, 3.13, 7.63], [-1.81, 5.58, 7.63], [-1.82, 6.54, 9.4], [-1.82, 2.18, 9.41], [0.0, 8.72, 9.39], [-3.63, 7.5, 9.38], [-3.63, 1.22, 9.39], [-3.63, 2.19, 11.22], [-3.64, 6.54, 11.22], [-1.82, 4.36, 11.23], [-1.81, 3.14, 11.23], [-1.82, 5.59, 11.23], [-1.82, 6.54, 13.04], [-1.82, 2.18, 13.04], [-3.64, 0.0, 13.04], [-3.64, 7.5, 13.04], [-3.64, 1.23, 13.04], [-3.64, 2.18, 14.86], [-3.64, 6.54, 14.86], [-1.82, 4.36, 14.86], [-1.82, 3.13, 14.86], [-1.82, 5.59, 14.86], [-1.82, 6.54, 16.68], [-1.82, 2.18, 16.68], [-3.64, 0.0, 16.68], [-3.64, 7.5, 16.68], [-3.64, 1.23, 16.68], [-3.64, 2.18, 18.49], [-3.64, 6.54, 18.49], [-1.82, 4.36, 18.49], [-1.82, 3.13, 18.49], [-1.82, 5.59, 18.49], [-1.81, 6.55, 20.3], [-1.83, 2.19, 20.3], [-0.0, 8.73, 20.32], [-3.62, 7.5, 20.32], [-3.64, 1.22, 20.32], [-3.64, 2.19, 22.09], [-3.62, 6.55, 22.11], [-1.83, 4.38, 22.19], [-1.83, 3.15, 22.17], [-1.82, 5.6, 22.2], [-1.8, 6.79, 23.88], [-1.84, 1.97, 23.85], [0.01, 8.71, 23.9], [0.04, 7.48, 23.94], [-3.66, 1.21, 23.89], [0.0, 2.38, 7.64], [0.0, 6.35, 7.63], [-9.08, 4.36, 7.62], [-9.08, 3.13, 7.63], [1.82, 5.58, 7.63], [1.82, 6.54, 9.4], [-9.09, 2.18, 9.41], [-7.27, 8.72, 9.39], [0.0, 7.5, 9.38], [0.0, 1.22, 9.39], [0.0, 2.19, 11.22], [-0.0, 6.54, 11.22], [-9.09, 4.36, 11.23], [-9.09, 3.14, 11.23], [1.82, 5.59, 11.23], [1.82, 6.54, 13.04], [-9.09, 2.18, 13.04], [0.0, 0.0, 13.04], [-0.0, 7.5, 13.04], [-0.0, 1.23, 13.04], [0.0, 2.18, 14.86], [-0.0, 6.54, 14.86], [1.82, 4.36, 14.86], [-9.09, 3.13, 14.86], [1.82, 5.59, 14.86], [1.82, 6.54, 16.68], [-9.09, 2.18, 16.68], [0.0, 0.0, 16.68], [-0.0, 7.5, 16.68], [0.0, 1.23, 16.68], [0.0, 2.18, 18.49], [-0.0, 6.54, 18.49], [1.82, 4.36, 18.49], [-9.09, 3.13, 18.49], [1.82, 5.59, 18.49], [1.81, 6.55, 20.29], [-9.09, 2.17, 20.29], [3.62, 8.73, 20.32], [0.0, 7.5, 20.32], [-0.01, 1.23, 20.32], [-0.03, 2.2, 22.09], [0.01, 6.53, 22.11], [-9.09, 4.33, 22.15], [-9.09, 3.11, 22.15], [1.81, 5.56, 22.14], [1.82, 6.64, 23.86], [-9.1, 1.87, 23.73], [3.61, 8.71, 23.88], [-7.3, 7.48, 23.91], [-0.02, 1.21, 23.89], [-0.54, 4.72, 42.78], [0.53, 7.46, 42.23], [-2.69, 4.84, 41.06], [-1.64, 7.55, 40.53], [-2.58, 4.94, 38.23], [-1.52, 7.62, 37.69], [-1.12, 3.27, 36.52], [-0.07, 5.94, 35.99], [-1.06, 3.35, 33.7], [-0.0, 6.03, 33.16], [0.39, 6.91, 31.99], [-2.19, 6.11, 31.44], [0.62, 6.94, 29.11], [-2.01, 6.1, 28.62], [-1.57, 7.0, 27.5], [-0.5, 4.54, 26.83], [-4.17, 6.46, 42.78], [-6.74, 0.48, 42.23], [-6.32, 6.59, 41.06], [-8.91, 0.57, 40.53], [-6.21, 6.68, 38.23], [-8.79, 0.64, 37.69], [-4.76, 5.01, 36.52], [-3.71, 7.69, 35.99], [-4.69, 5.09, 33.7], [-3.64, 7.78, 33.16], [-3.24, 8.66, 31.99], [-5.83, 7.85, 31.44], [-3.01, 8.69, 29.14], [-5.63, 7.89, 28.66], [-8.83, 0.07, 27.55], [-4.14, 6.35, 26.83], [-4.17, 1.23, 42.78], [-3.11, 3.97, 42.23], [-6.32, 1.35, 41.06], [-5.28, 4.06, 40.53], [-6.21, 1.45, 38.23], [-5.16, 4.13, 37.69], [-1.12, 8.5, 36.52], [-3.71, 2.45, 35.99], [-1.06, 8.58, 33.7], [-3.64, 2.54, 33.16], [-3.24, 3.42, 31.99], [-5.82, 2.63, 31.43], [-3.07, 3.49, 29.12], [-5.67, 2.64, 28.6], [-5.23, 3.5, 27.44], [-4.12, 0.99, 26.89], [3.1, 8.21, 42.78], [0.53, 2.22, 42.23], [0.95, 8.33, 41.06], [-1.64, 2.31, 40.53], [1.06, 8.43, 38.23], [-1.52, 2.38, 37.69], [2.51, 6.76, 36.52], [-0.07, 0.71, 35.99], [2.58, 6.84, 33.7], [-0.0, 0.8, 33.16], [0.39, 1.68, 31.99], [-2.19, 0.88, 31.44], [0.62, 1.74, 29.16], [-2.0, 0.95, 28.67], [-1.57, 1.85, 27.54], [3.14, 8.11, 26.88], [-7.81, 2.97, 42.78], [-6.74, 5.71, 42.23], [0.95, 3.1, 41.06], [1.99, 5.8, 40.53], [1.06, 3.19, 38.23], [2.11, 5.88, 37.69], [-8.4, 1.52, 36.52], [-7.34, 4.2, 35.99], [-8.33, 1.6, 33.7], [-7.27, 4.29, 33.16], [-6.88, 5.17, 31.99], [1.45, 4.38, 31.43], [-6.67, 5.19, 29.08], [1.62, 4.39, 28.58], [2.06, 5.27, 27.44], [-7.78, 2.73, 26.8]], "relaxed_positions_A": [[-7.27, 2.38, 7.64], [-7.27, 6.35, 7.63], [-5.45, 4.36, 7.62], [-5.45, 3.13, 7.63], [-5.45, 5.58, 7.63], [-5.45, 6.54, 9.4], [-5.45, 2.18, 9.41], [-3.63, 8.72, 9.39], [-7.27, 7.5, 9.38], [-7.27, 1.22, 9.39], [-7.27, 2.19, 11.22], [-7.27, 6.54, 11.22], [-5.45, 4.36, 11.23], [-5.45, 3.14, 11.23], [-5.45, 5.59, 11.23], [-5.45, 6.54, 13.04], [-5.45, 2.18, 13.04], [-7.27, 0.0, 13.04], [-7.27, 7.5, 13.04], [-7.27, 1.23, 13.04], [-7.27, 2.18, 14.86], [-7.27, 6.54, 14.86], [-5.45, 4.36, 14.86], [-5.45, 3.13, 14.86], [-5.45, 5.59, 14.86], [-5.45, 6.54, 16.68], [-5.45, 2.18, 16.68], [-7.27, 0.0, 16.68], [-7.27, 7.5, 16.68], [-7.27, 1.23, 16.68], [-7.27, 2.18, 18.49], [-7.27, 6.54, 18.49], [-5.45, 4.36, 18.49], [-5.45, 3.13, 18.49], [-5.45, 5.59, 18.49], [-5.44, 6.56, 20.32], [-5.45, 2.18, 20.32], [-7.26, -0.0, 20.31], [-7.28, 7.5, 20.3], [-7.26, 1.23, 20.31], [-7.25, 2.19, 22.14], [-7.3, 6.5, 22.1], [-5.44, 4.39, 22.14], [-5.45, 3.16, 22.14], [-5.44, 5.61, 22.14], [-5.47, 6.76, 23.81], [-5.43, 2.13, 23.93], [-7.26, 0.04, 23.94], [-3.65, 7.54, 23.91], [-7.24, 1.27, 23.95], [-3.63, 2.38, 7.64], [-3.63, 6.35, 7.63], [-1.81, 4.36, 7.62], [-1.81, 3.13, 7.63], [-1.81, 5.58, 7.63], [-1.82, 6.54, 9.4], [-1.82, 2.18, 9.41], [0.0, 8.72, 9.39], [-3.63, 7.5, 9.38], [-3.63, 1.22, 9.39], [-3.63, 2.19, 11.22], [-3.64, 6.54, 11.22], [-1.82, 4.36, 11.23], [-1.81, 3.14, 11.23], [-1.82, 5.59, 11.23], [-1.82, 6.54, 13.04], [-1.82, 2.18, 13.04], [-3.64, 0.0, 13.04], [-3.64, 7.5, 13.04], [-3.64, 1.23, 13.04], [-3.64, 2.18, 14.86], [-3.64, 6.54, 14.86], [-1.82, 4.36, 14.86], [-1.82, 3.13, 14.86], [-1.82, 5.59, 14.86], [-1.82, 6.54, 16.68], [-1.82, 2.18, 16.68], [-3.64, 0.0, 16.68], [-3.64, 7.5, 16.68], [-3.64, 1.23, 16.68], [-3.64, 2.18, 18.49], [-3.64, 6.54, 18.49], [-1.82, 4.36, 18.49], [-1.82, 3.13, 18.49], [-1.82, 5.59, 18.49], [-1.81, 6.53, 20.34], [-1.82, 2.19, 20.32], [0.0, 8.73, 20.31], [-3.62, 7.5, 20.31], [-3.63, 1.23, 20.31], [-3.63, 2.2, 22.13], [-3.6, 6.56, 22.16], [-1.82, 4.38, 22.2], [-1.82, 3.15, 22.18], [-1.81, 5.61, 22.22], [-1.79, 6.78, 24.06], [-1.83, 2.0, 24.0], [0.02, 8.72, 23.87], [0.07, 7.49, 23.91], [-3.66, 1.22, 23.85], [0.0, 2.38, 7.64], [0.0, 6.35, 7.63], [-9.08, 4.36, 7.62], [-9.08, 3.13, 7.63], [1.82, 5.58, 7.63], [1.82, 6.54, 9.4], [-9.09, 2.18, 9.41], [-7.27, 8.72, 9.39], [0.0, 7.5, 9.38], [0.0, 1.22, 9.39], [0.0, 2.19, 11.22], [-0.0, 6.54, 11.22], [-9.09, 4.36, 11.23], [-9.09, 3.14, 11.23], [1.82, 5.59, 11.23], [1.82, 6.54, 13.04], [-9.09, 2.18, 13.04], [0.0, 0.0, 13.04], [0.0, 7.5, 13.04], [0.0, 1.23, 13.04], [0.0, 2.18, 14.86], [0.0, 6.54, 14.86], [1.82, 4.36, 14.86], [-9.09, 3.13, 14.86], [1.82, 5.59, 14.86], [1.82, 6.54, 16.68], [-9.09, 2.18, 16.68], [0.0, 0.0, 16.68], [0.0, 7.5, 16.68], [0.0, 1.23, 16.68], [0.0, 2.18, 18.49], [0.0, 6.54, 18.49], [1.82, 4.36, 18.49], [-9.09, 3.13, 18.49], [1.82, 5.59, 18.49], [1.8, 6.54, 20.32], [-9.09, 2.16, 20.32], [3.62, 8.73, 20.31], [-0.0, 7.5, 20.32], [-0.01, 1.23, 20.3], [-0.04, 2.19, 22.12], [0.0, 6.54, 22.15], [-9.1, 4.33, 22.14], [-9.09, 3.1, 22.16], [1.8, 5.55, 22.14], [1.82, 6.58, 23.96], [-9.11, 1.93, 23.84], [3.61, 8.69, 23.84], [-7.3, 7.46, 23.85], [-0.02, 1.19, 23.84], [-0.51, 4.68, 42.64], [0.55, 7.42, 42.09], [-2.66, 4.81, 40.93], [-1.62, 7.51, 40.39], [-2.55, 4.9, 38.09], [-1.5, 7.59, 37.56], [-1.1, 3.23, 36.39], [-0.05, 5.91, 35.85], [-1.03, 3.31, 33.56], [0.02, 6.0, 33.02], [0.42, 6.88, 31.85], [-2.16, 6.07, 31.33], [0.59, 6.95, 29.01], [-2.01, 6.11, 28.45], [-1.59, 6.99, 27.3], [-0.52, 4.49, 26.79], [-4.15, 6.43, 42.64], [-6.72, 0.44, 42.09], [-6.3, 6.55, 40.93], [-8.89, 0.53, 40.39], [-6.19, 6.65, 38.09], [-8.77, 0.6, 37.56], [-4.73, 4.97, 36.39], [-3.68, 7.65, 35.85], [-4.67, 5.06, 33.56], [-3.61, 7.74, 33.02], [-3.22, 8.62, 31.85], [-5.8, 7.81, 31.34], [-3.02, 8.68, 29.06], [-5.63, 7.91, 28.56], [-8.83, 0.1, 27.45], [-4.19, 6.32, 26.84], [-4.15, 1.19, 42.64], [-3.08, 3.93, 42.09], [-6.3, 1.32, 40.93], [-5.25, 4.02, 40.39], [-6.19, 1.41, 38.09], [-5.13, 4.1, 37.56], [-1.1, 8.47, 36.39], [-3.68, 2.42, 35.85], [-1.03, 8.55, 33.56], [-3.61, 2.5, 33.02], [-3.22, 3.39, 31.85], [-5.8, 2.59, 31.32], [-3.08, 3.5, 29.04], [-5.66, 2.66, 28.45], [-5.24, 3.55, 27.3], [-4.16, 0.96, 26.87], [3.13, 8.17, 42.64], [0.55, 2.19, 42.09], [0.97, 8.3, 40.93], [-1.62, 2.28, 40.39], [1.08, 8.39, 38.09], [-1.5, 2.35, 37.56], [2.54, 6.72, 36.39], [-0.05, 0.67, 35.85], [2.6, 6.8, 33.56], [0.02, 0.76, 33.02], [0.42, 1.64, 31.85], [-2.16, 0.84, 31.33], [0.59, 1.76, 29.09], [-2.01, 0.97, 28.51], [-1.58, 1.88, 27.39], [3.14, 8.11, 26.86], [-7.78, 2.94, 42.64], [-6.72, 5.68, 42.09], [0.97, 3.06, 40.93], [2.02, 5.77, 40.39], [1.08, 3.16, 38.09], [2.14, 5.84, 37.56], [-8.37, 1.48, 36.39], [-7.32, 4.16, 35.85], [-8.3, 1.57, 33.56], [-7.25, 4.25, 33.02], [-6.85, 5.13, 31.85], [1.48, 4.34, 31.32], [-6.7, 5.21, 29.01], [1.62, 4.41, 28.43], [2.05, 5.31, 27.29], [-7.8, 2.71, 26.82]], "largest_force_eV_per_A": 0.058}, "run_times": ["structure search with the learned potential PET-MAD and D3 (230 atoms): 690 s on 16 vCPUs (AMD EPYC).", "r²SCAN+rVV10 potentials and edges of a bulk crystal in our DFT code, 2 runs (4 to 5 atoms): 3 to 5 s each on 16 vCPUs (AMD EPYC).", "HSE06 band edges of a bulk crystal in our DFT code, 2 runs (4 to 5 atoms): 5 to 6 s each on 16 vCPUs (AMD EPYC).", "r²SCAN+rVV10 relaxation of a slab in our DFT code, 3 runs (80 to 230 atoms): 73 to 430 s each on 16 vCPUs (AMD EPYC, Intel Xeon).", "r²SCAN+rVV10 single point of a slab in our DFT code, 3 runs (80 to 230 atoms): 45 to 194 s each on 16 vCPUs (AMD EPYC)."]}